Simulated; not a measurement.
{"formula": "Ca2AgGe2Si", "space_group": "Fmmm", "property": "orbital make-up of the electronic states", "method": {"name": "r²SCAN, with Löwdin's projections of the states", "program": "our DFT code", "known_error": "In our tests on 61 crystals, our DFT code and VASP agreed within 0.05 eV on a centre and 1 point on a share nine times in ten, but another choice of orbitals often changes a share by 10 to 60% of itself, and typically moves a centre by 0.1 eV, or by 0.3 for an early metal's d and 0.7 for a metal's p."}, "notes": ["Our DFT code projects the states on free atoms' orbitals, made orthogonal by Löwdin's method, and our own script averages over energy, so counts and shares are approximate.", "A shell's centre is the mean energy of the middle 80% of its filled states, over all its element's atoms, and its marks are the means around their 10% and 90% points. Its count includes its share of the bonds, so a formally empty shell has one too.", "Energies are from the Fermi level, and states are counted down to −12 eV, or −17 for Ge 4s, Ge 4p and Si 3p. A shell may have gaps between its marks, so its centre is a mean and needn't be a level. Weight in a distant band can pull a mark far out, and the centre too.", "Densities of states are of both spins, and are converged to about 5%, except beside narrow peaks and in dips. Those at the Fermi level are averaged over about 0.1 eV, so beside a steep edge they take in its tail.", "The rest of the states lies in shells that aren't named, such as most elements' outer s, or in no orbital, as between the atoms. Most metals' empty p shells aren't projected on, so their neighbours' counts and shares take in part of that weight.", "The empty d shell of Ca is projected on for the shares, and not for the counts.", "The d shell of Ca is wide enough to take in part of the neighbours' states, so its weight at the Fermi level can be too high."], "values": {"filled_shells": {"Ag 4d": {"electrons_per_atom": 9.8, "centre_eV": -5.8, "lower_mark_eV": -6.6, "upper_mark_eV": -4.8}, "Ge 4s": {"electrons_per_atom": 1.4, "centre_eV": -9.19, "lower_mark_eV": -11.4, "upper_mark_eV": -3.9}, "Ge 4p": {"electrons_per_atom": 3.5, "centre_eV": -3.11, "lower_mark_eV": -7.3, "upper_mark_eV": -0.9}, "Si 3p": {"electrons_per_atom": 3.5, "centre_eV": -3.15, "lower_mark_eV": -7.6, "upper_mark_eV": -0.8}}, "states_at_the_fermi_level_per_eV_per_atom": 0.15, "mean_states_per_eV_per_atom_in_ranges_from_the_fermi_level": {"−1.5 to 0 eV": 0.32, "−0.3 to 0 eV": 0.18, "0 to 0.3 eV": 0.17, "0 to 1.5 eV": 0.33}, "shares_at_the_fermi_level_percent": {"Ca 3d": 38, "Ge 4p": 33, "Si 3p": 13, "Ag 4d": 2, "Ge 4s": 2, "the rest": 12}, "states_at_the_fermi_level_per_eV_per_atom_of_its_element": {"Ca 3d": 0.17, "Ag 4d": 0.019, "Ge 4s": 0.009, "Ge 4p": 0.15, "Si 3p": 0.12}}, "structure": {"cell": {"a": 8.443, "b": 8.658, "c": 14.649}, "sites": [["Ca", "8f", 0.25, 0.25, 0.25], ["Ca", "8h", 0, 0.2478, 0], ["Ag", "8i", 0, 0, 0.3293], ["Ge", "16n", 0.2552, 0, 0.417], ["Si", "8i", 0, 0, 0.1633]], "relaxed_in": "r²SCAN", "starting_structure": "a guess, made by putting other elements into a known structure and scaling its cell"}, "ground_state": {"method": "r²SCAN", "program": "our DFT code", "energy_above_hull_meV_per_atom": 3, "magnetic_order": "none"}, "notes_on_the_results": {"notes": ["Within 1.5 eV of the Fermi level the density of states, per eV and atom and averaged over about 0.1 eV, is highest (0.49) at −1.05 eV. Within 1.5 eV of the Fermi level it is lowest (0.15) at +0.05 eV."]}, "run_times": {"this_property": ["Our DFT code, r²SCAN single point with density of states, 2 runs (12 atoms, 7×7×7 k-mesh, 12×12×12 k-mesh for the density of states): 29 to 44 s each on 16 vCPUs.", "Of these, the runs added for the analysis of the shells (methods run: r²SCAN) used 12 vCPU-minutes.", "Of these, the runs added for the analysis of the Fermi level (methods run: r²SCAN) used 7.7 vCPU-minutes.", "A calculation may also rest on runs that weren't added for it."]}}